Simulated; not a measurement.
{"formula": "CsCmO2", "space_group": "P6_3/mmc", "property": "Bader charges", "method": {"name": "r²SCAN, with Bader's analysis of the density", "program": "our DFT code", "known_error": "In our tests on over 100 crystals, our DFT code's and VASP's mean charges of an element differed by 0.01 e in the median, and by about 0.3 e at most, in perchlorates, where our DFT code's match a calculation with all the electrons."}, "notes": ["A Bader charge is not an oxidation state: in a salt it's usually smaller, and in an alloy it also counts how the atoms share the space.", "Our own script averages the atoms' charges, and gives any maximum of the density on a bond between two like atoms of a non-metal or metalloid to those atoms.", "The values leave out spin–orbit coupling.", "The remaining notes are on the crystal's structure and ground state.", "Nearly all the compounds of Cm from which the hull is built are copies of like elements' compounds, so a missing competing phase is likelier than usual.", "A non-collinear magnetic order, of which none was calculated, may be lower.", "The gap in r²SCAN is typically 20 to 30% too narrow, by our tests.", "With spin–orbit coupling a gap in r²SCAN is usually too narrow, so it needn't be nearer the real one than the gap without.", "r²SCAN can choose the wrong magnetic order, or give one to a crystal that really has none."], "structure": {"cell": {"a": 3.646, "c": 13.744}, "sites": [["Cs", "2c", "1/3", "2/3", 0.25], ["Cm", "2a", 0, 0, 0], ["O", "4f", "1/3", "2/3", 0.5849]], "relaxed_in": "r²SCAN", "starting_structure": "a guess, made by putting other elements into another crystal's structure, with its cell estimated from like compounds, by learned potentials and a fit to DFT's volumes"}, "values": {"mean_charges_e": {"Cs": 0.78, "Cm": 2.03, "O": -1.4}, "mean_basin_volumes_Å3": {"Cs": 29.8, "Cm": 18.1, "O": 15.6}}, "ground_state": {"method": "r²SCAN", "program": "our DFT code", "energy_above_hull_meV_per_atom": 0, "magnetic_order": "antiferromagnetic"}, "run_times": {"this_property": ["Our DFT code, r²SCAN single point with Bader charges (16 atoms, 216 k-points, spin-polarised): 48 s on 16 vCPUs (Intel Xeon)."]}}